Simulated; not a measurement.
{"formula": "GeO", "space_group": "Pbcm", "property": "Bader charges", "method": {"name": "r²SCAN+rVV10, with Bader's analysis of the density", "program": "our DFT code", "known_error": "In our tests on over 100 crystals, our DFT code's and VASP's mean charges of an element differed by 0.01 e in the median, and by about 0.3 e at most, in perchlorates, where our DFT code's match a calculation with all the electrons."}, "notes": ["A Bader charge is not an oxidation state: in a salt it's usually smaller, and in an alloy it also counts how the atoms share the space.", "Our own script averages the atoms' charges, and gives any maximum of the density on a bond between two like atoms of a non-metal or metalloid to those atoms.", "The remaining notes are on the crystal's structure and ground state.", "The gap in r²SCAN+rVV10 is typically 20 to 30% too narrow, by our tests."], "caution": "The crystal's structure or ground state is in some doubt; see the notes after the results.", "structure": {"cell": {"a": 5.424, "b": 5.008, "c": 4.371}, "sites": [["Ge", "4d", 0.2164, 0.0269, 0.25], ["O", "4d", 0.1161, 0.3957, 0.25]], "relaxed_in": "r²SCAN+rVV10", "starting_structure": "a guess, made by putting other elements into another crystal's structure, and relaxing or resizing it with learned potentials"}, "values": {"mean_charges_e": {"Ge": 1.31, "O": -1.31}, "mean_basin_volumes_Å3": {"Ge": 17.7, "O": 12.0}}, "ground_state": {"method": "r²SCAN+rVV10", "program": "our DFT code", "energy_above_hull_meV_per_atom": 278, "magnetic_order": "none"}, "notes_on_the_results": {"notes": ["The remaining notes are on the crystal's structure and ground state.", "Another structure of this formula, one built by analogy with a form of PbO, in space group Pca2_1, lies 108 meV per atom below the crystal."]}, "run_times": {"this_property": ["Our DFT code, r²SCAN+rVV10 single point with Bader charges (8 atoms, 300 k-points): 13 s on 4 vCPUs (AMD EPYC)."]}}